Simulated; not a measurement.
{"formula": "BiO2", "space_group": "Pnna", "property": "lattice thermal conductivity", "of": {"temperature_K": 300}, "method": {"name": "harmonic phonons by finite displacements in r²SCAN", "program": "Our DFT code for the forces and phonopy 4.13 for the interpolation, with our own scripts for the force constants and sums", "known_error": "In our tests of r²SCAN, 11 of 136 crystals with a measured structure had an imaginary mode, and in 7 crystals whose lowest mode was at 20i to 73i cm⁻¹, VASP's lay within 9 cm⁻¹ of it."}, "notes": ["The vibrations are calculated without spin–orbit coupling, which can shift them with such heavy atoms.", "The remaining notes are on the crystal's structure and ground state.", "The gap in r²SCAN is typically 20 to 30% too narrow, by our tests."], "caution": "Some of these results are doubtful; see the notes after them.", "structure": {"cell": {"a": 5.805, "b": 12.079, "c": 5.096}, "sites": [["Bi", "4c", 0.25, 0, 0.2237], ["Bi", "4d", 0.6313, 0.25, 0.25], ["O", "8e", 0.0761, 0.0951, 0.9255], ["O", "8e", 0.1283, 0.6792, 0.0047]], "relaxed_in": "r²SCAN", "starting_structure": "a guess, made by putting other elements into another crystal's structure, and relaxing or resizing it with learned potentials"}, "values": {"conductivity_W_per_m_K": null}, "ground_state": {"method": "r²SCAN", "program": "our DFT code", "energy_above_hull_meV_per_atom": 1, "magnetic_order": "none"}, "notes_on_the_results": {"notes": ["No conductivity was calculated, since the Boltzmann equation needs every phonon to be real.", "There are imaginary modes at 1 of the 8 wavevectors that were calculated. The lowest calculated mode is 19i cm⁻¹ at Γ. It has 53% of its kinetic energy on O and 47% on Bi. O moves furthest. So the crystal would probably distort at 0 K, unless zero-point motion prevents it. Heat can make such a structure stable, which harmonic phonons can't show."]}, "run_times": {"this_property": ["Our DFT code, r²SCAN single point (24 atoms, 64 k-points): 36 s on 4 vCPUs (AMD EPYC).", "Our DFT code, r²SCAN single point, 85 runs: from 11 s (24 atoms, 64 k-points) to 64 s (48 atoms, 32 k-points) on 16 vCPUs (AMD EPYC), summing to 52 min.", "Our DFT code, r²SCAN DFPT permittivity and Born charges with their ground state (24 atoms, 48 k-points, further k-points of its own for the field's response): 31 s on 16 vCPUs (AMD EPYC).", "phonopy, phonon spectrum and thermal properties from given force constants (24 atoms): 4 s on 4 vCPUs (AMD EPYC).", "phonopy, phonon density of states from given force constants (24 atoms): 2 s on 4 vCPUs (AMD EPYC).", "Together these used 14 vCPU-hours."]}}